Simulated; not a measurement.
{"formula": "Ba2H3At", "space_group": "P-3m1", "property": "effective masses", "method": {"name": "r²SCAN without spin–orbit coupling or phonons, as the bare bands' conductivity masses, averaged over each edge's carriers at 300 K", "program": "The DFT code and BoltzTraP2 26.3.1", "known_error": "In our tests against HSE06 with spin–orbit coupling, r²SCAN's mean masses were 8% off for the electrons of 12 semiconductors and 13% off for the holes of nine, which were mostly too light."}, "notes": ["A carrier's mass is the harmonic mean over directions.", "The distance to the next band is the least at one k-point, among the states within 0.1 eV of the edge.", "Coordinates of k are in the reciprocal axes of the conventional cell.", "The remaining notes are on the crystal's structure and ground state.", "Nearly all the compounds of At from which the hull is built are copies of like elements' compounds, so a missing competing phase is likelier than usual.", "Spin–orbit coupling, left out unless a result names it, is strong in At. In our r²SCAN tests it raised four astatides' formation energies by 0.2 eV per At atom, lowered KAtF₄'s by as much, and narrowed the astatides' gaps by up to 0.9 eV.", "The gap in r²SCAN is typically 20 to 30% too narrow, by our tests."], "structure": {"cell": {"a": 4.533, "c": 8.275}, "sites": [["Ba", "2d", "1/3", "2/3", 0.1794], ["H", "1a", 0, 0, 0], ["H", "2d", "1/3", "2/3", 0.8592], ["At", "1b", 0, 0, 0.5]], "relaxed_in": "r²SCAN", "starting_structure": "a guess, made by putting other elements into another crystal's structure, with its cell estimated from like compounds, by learned potentials and a fit to DFT's volumes"}, "values": {"electron_mass_mₑ": 0.6, "electron_masses_by_direction_mₑ": {"in the ab plane": 0.73, "along c": 0.44}, "electron_density_of_states_mass_mₑ": 2.2, "effective_density_of_conduction_states_at_300_K_per_cm3": 8.4e+19, "conduction_bottom_at": "near k = (0.17, 0.14, 0.49)", "distance_to_the_next_conduction_band_eV": 0.39, "hole_mass_mₑ": 0.5, "hole_masses_by_direction_mₑ": {"in the ab plane": 0.34, "along c": 16}, "hole_density_of_states_mass_mₑ": 0.88, "effective_density_of_valence_states_at_300_K_per_cm3": 2.1e+19, "valence_top_at": "A", "distance_to_the_next_valence_band_eV": 1.57}, "ground_state": {"method": "r²SCAN", "program": "dft", "energy_above_hull_meV_per_atom": 0, "magnetic_order": "none"}, "run_times": {"this_property": ["r²SCAN single point with band energies, 5 runs (6 atoms, 75 k-points): from 8 s (bands at 19 k-points) to 33 s (bands at 250 k-points) on 4 vCPUs (Intel Xeon), summing to 84 s.", "r²SCAN single point with band energies, 2 runs (6 atoms, 75 k-points, bands at 320 k-points): 5 to 10 s each on 16 vCPUs.", "BoltzTraP2, band interpolation and Boltzmann transport (6 atoms, 4 bands, 544 irreducible k-points): 35 s on 4 vCPUs (AMD EPYC).", "Together these used 12 vCPU-minutes."]}}